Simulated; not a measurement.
{"series": "Adsorption of the compounds MF6 on fluorinated monoclinic HfO₂(001), with 7.6 bridging F per nm²", "what_changes": "the central atom M", "about": "These values are gathered from the members' own records, and the series may have further members that aren't given here. A pair of members is compared in the methods that have both. The methods disagree on it if two put it in opposite orders, each by more than any stated margin, and it's otherwise too close to tell if one is within that margin. Signs are counted likewise. A percentage is null where the mean size is within the margin. Agreement between methods doesn't show that they're right.", "quantities": [{"quantity": "adsorption energy, in eV", "methods_and_checks": ["Plane-wave PAW DFT, with one adsorbate in a periodic slab's cell. A learned potential proposed the poses, r²SCAN+rVV10 relaxed the best, and the other functionals took its lowest structure, which they relaxed again on metals and left as it was elsewhere, so another form may be lower in them. Each value is for the lowest structure found in which the adsorbate stays whole, counted from the clean slab and the free adsorbate, and is negative for binding. A member that reacted in every start, or in effect in its lowest structure, is missing. Reactions weren't searched for and no barrier was calculated, so a member with no remark on a lower product may be only metastable too. Members can also differ in their cell, as each one's coverage shows, and unlike surfaces in their slab's thickness and in how fully they're ended."], "members": [{"member": "SF6", "note": "0.9 per nm²; F bonded to the surface's Hf at 2.61 Å; counted from a metastable form of the clean slab; its class is unchecked against measurements", "r²SCAN+rVV10": -0.43, "rev-vdW-DF2": -0.25, "RPBE-D3": -0.17, "HSE06-D3": -0.35, "ωB97M-V": -0.41}, {"member": "MoF6", "note": "0.9 per nm²; Mo bonded to the surface's O at 1.84 Å, with 1 Mo–F bond much stretched; counted from a metastable form of the clean slab; the search also met a lower product of a reaction, at -1.95 eV in r²SCAN+rVV10; its class is unchecked against measurements; its own record has a doubt", "r²SCAN+rVV10": -1.65, "rev-vdW-DF2": -1.01, "RPBE-D3": -0.46, "HSE06-D3": -1.36, "ωB97M-V": -1.69}, {"member": "WF6", "note": "0.9 per nm²; W bonded to the surface's O at 1.88 Å; counted from a metastable form of the clean slab; its class is unchecked against measurements", "r²SCAN+rVV10": -1.55, "rev-vdW-DF2": -0.94, "RPBE-D3": -0.32, "HSE06-D3": -1.3, "ωB97M-V": -1.61}], "agreement": {"margin": 0.05, "all methods": {"on_each_member's_sign": {"agree": 3, "disagree": 0}, "on_each_pair's_order": {"agree": 3, "disagree": 0}}, "rev-vdW-DF2 against r²SCAN+rVV10": {"on_each_member's_sign": {"agree": 3, "disagree": 0}, "on_each_pair's_order": {"agree": 3, "disagree": 0}, "mean_difference": 0.477, "mean_absolute_difference_as_percent_of_the_mean_size": 39.4, "mean_absolute_difference_in_changes_between_members_as_percent_of_their_mean_size": 37.7}, "RPBE-D3 against r²SCAN+rVV10": {"on_each_member's_sign": {"agree": 3, "disagree": 0}, "on_each_pair's_order": {"agree": 3, "disagree": 0}, "mean_difference": 0.893, "mean_absolute_difference_as_percent_of_the_mean_size": 73.8, "mean_absolute_difference_in_changes_between_members_as_percent_of_their_mean_size": 79.5}, "HSE06-D3 against r²SCAN+rVV10": {"on_each_member's_sign": {"agree": 3, "disagree": 0}, "on_each_pair's_order": {"agree": 3, "disagree": 0}, "mean_difference": 0.207, "mean_absolute_difference_as_percent_of_the_mean_size": 17.1, "mean_absolute_difference_in_changes_between_members_as_percent_of_their_mean_size": 17.2}, "ωB97M-V against r²SCAN+rVV10": {"on_each_member's_sign": {"agree": 3, "disagree": 0}, "on_each_pair's_order": {"agree": 3, "disagree": 0}, "mean_difference": -0.0267, "mean_absolute_difference_as_percent_of_the_mean_size": 3.3, "mean_absolute_difference_in_changes_between_members_as_percent_of_their_mean_size": 6.6}}}]}